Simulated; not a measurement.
{"material": "Imm2 Cu₂GeTe₃(010) on P6₃/mmc MoSe₂(0001)", "family": "metals on semiconductors and insulators", "design": {"substrate": "MoSe2", "film": "Cu2GeTe3", "fit": 1}, "method": "One abrupt interface between two stoichiometric slabs in vacuum, at 0 K, with the film strained to the substrate. Indices are on the axes of each space group's standard setting. Each crystal was relaxed beforehand in r²SCAN+rVV10 in VASP. The learned potential PET-MAD ranked its faces and endings, and with D3 chose the arrangement, and but for magnetic metals and some other magnets set the film's thinning and inner displacements and each slab's far face, which DFT holds as they are. r²SCAN+rVV10 in our DFT code (PAW, 480 eV, dipole correction) relaxed up to 6 Å on each side of the interface, and the same atoms of each slab alone, for up to three pairs of endings. The values are those of the pair with the highest work of separation less the cost of its two cuts, which is the potential's less what the bare slabs gain in DFT. Band edges are those of the unstrained bulk crystals in HSE06, plus any spin–orbit shift from r²SCAN in VASP, lined up by the atoms' potentials in each slab's middle, and followed to the interface along any field there.", "check_against_measurements": {"summary": "The barriers were compared with published measurements on 249 pairs, whatever face was measured and with a pair's two barriers related by its measured gap, and were 0.45 eV off for electrons and 0.53 for holes (root mean square), with the largest misses on wide gaps. Their differences between two substrates under one metal beat predicting none, though for electrons only narrowly without the gaps of over 5 eV, but those between two metals on one substrate didn't: they were 0.44 eV off against 0.38, though 70% of those measured at 0.2 eV or more had the right sign. The works were compared with those of 62 pairs, mostly from liquid drops on ceramics or glass and then raised by 28% (the median by which the solid metals' calculated surface energies exceed their liquids' measured surface tensions), and were 0.76 J/m² too high on average, most of all on nitrides, SiC and diamond, and their differences were worse than predicting none (1.04 against 0.54 J/m²). The dipole is unchecked. Where two metals' barriers were calculated to differ by 0.65 eV or more, the measured difference was typically a third of that, so a ranking of metals is the calculation's, and may not hold in real contacts. The 25 electron barriers that were calculated at 0.6 eV or less, with 1.5 eV or more for holes, were 0.5 eV too low on average. About a fifth of the library was added after this comparison: most of its magnets, ordered alloys and semimetals, every crystal of over 24 atoms, and those with Pr, Nd or a noble gas. Eleven electron barriers with those metals, seven of them Cr's, were then 0.77 eV off, or 0.43 without Cr on BN, which was 2.2 eV too low. Three more were stopped unfinished.", "properties": {"electron barrier": {"bar": "missed, with an error in a change of substrate of 0.63 eV, against a bar of 0.40 and 1.31 for predicting no change", "least_change_taken_as_resolved": "0.65 eV"}, "hole barrier": {"bar": "missed, with an error in a change of substrate of 0.80 eV, against a bar of 0.40 and 1.71 for predicting no change", "least_change_taken_as_resolved": "0.8 eV"}}, "failed": {"a barrier's change between two metals on one substrate": "an error of 0.44 eV, against a bar of 0.40 and 0.38 for predicting no change", "work of separation": "an error in a change of 1.04 J/m², against a bar of 0.45 and 0.54 for predicting no change"}}, "known_limit": "Against measurements of liquid metals on crystals with a gap, this method's works of separation did worse than predicting no change. They are those of ideal, clean faces, and can be many times the measured ones, above all on diamond, SiC and nitrides.", "warnings": ["Nothing tests how far the two crystals would react in time, or whether this interface could be grown. Other faces, endings or oxygen contents can give very different values."], "substrate": {"formula": "MoSe2", "space_group": "P6_3/mmc", "lattice_lengths_A": [3.31, 3.31, 13.126], "face": "(0001)", "cells_in_the_ending": 1, "outer_planes_before_relaxing": "Se, Mo at 1.7 Å", "on_the_relaxed_bare_face": "each element's outermost atom lies at a depth of 0.0 Å for Se and 1.7 Å for Mo", "hse06_gap_eV": 1.4, "r2scan_rvv10_gap_without_spin_orbit_coupling_eV": 1.0, "spin_orbit_coupling_included": true, "bare_ionisation_energy_eV": 5.4, "bare_electron_affinity_eV": 4.0}, "film": {"formula": "Cu2GeTe3", "space_group": "Imm2", "lattice_lengths_A": [4.28, 12.592, 5.886], "face": "(010)", "cells_in_the_ending": 1, "outer_planes_before_relaxing": "CuTe, GeTe at 2.2 Å", "on_the_relaxed_bare_face": "each element's outermost atom lies at a depth of 0.0 Å for Te, 0.6 Å for Cu and 2.2 Å for Ge", "note": "The lattice lengths are the unstrained crystal's, and the bare levels the strained film's.", "bare_work_function_eV": 4.75}, "fit": "3 cells of Cu₂GeTe₃(010) on 8 of MoSe₂(0001), with [001] along [1-100], in 75.9 Å² and 132 atoms; the film is strained by +3.1% and −2.6% in the plane and +0.2% along its normal", "values": {"electron_barrier_eV": 0.74, "hole_barrier_eV": 0.66, "work_of_separation_J_per_m2": 0.26, "shortest_distance_across_A": 3.42, "interface_dipole_eV": 0.01}, "standard_errors": {}, "definitions": {"electron_barrier_eV": "The substrate's conduction edge less the Fermi level.", "hole_barrier_eV": "The Fermi level less the substrate's valence edge.", "work_of_separation_J_per_m2": "The energy to part the interface into two relaxed slabs, with the film still strained.", "shortest_distance_across_A": "The shortest distance between an atom of the substrate and one of the film.", "interface_dipole_eV": "How far joining raises the film's levels against the substrate's, from where a common vacuum level puts them."}, "search": ["the learned potential PET-MAD, with D3's dispersion, relaxed 32 placings, and has a work of separation of 0.31 J/m² for this one", "MoSe₂ ends, before relaxing and in one cell of its face, in Se, Mo at 1.7 Å", "Cu₂GeTe₃ ends, before relaxing and in one cell of its face, in CuTe, GeTe at 2.2 Å"], "other_endings": [], "bonding": "shortest distance across 3.42 Å (Te–Se, the film's atom first); contacts within 1.17 times their covalent radii and 0.7 Å of both atoms' shortest: none", "structure": {"cell_A": [[0.0, 5.733, 0.0], [-13.24, 0.0, 0.0], [0.0, 0.0, 50.4]], "symbols": "Se Mo Se Se Mo Se Se Mo Se Se Mo Se Se Mo Se Se Mo Se Se Mo Se Se Mo Se Se Mo Se Se Mo Se Se Mo Se Se Mo Se Se Mo Se Se Mo Se Se Mo Se Se Mo Se Se Mo Se Se Mo Se Se Mo Se Se Mo Se Se Mo Se Se Mo Se Se Mo Se Se Mo Se Se Mo Se Se Mo Se Se Mo Se Se Mo Se Se Mo Se Se Mo Se Se Mo Se Se Mo Se Te Cu Ge Te Cu Te Te Cu Ge Te Cu Te Te Cu Ge Te Cu Te Te Cu Ge Te Cu Te Te Cu Ge Te Cu Te Te Cu Ge Te Cu Te", "substrate_atoms": 96, "positions_from_the_learned_potential_A": [[-8.27, 0.96, 6.66], [-9.93, 1.91, 8.32], [-8.27, 0.95, 9.97], [-9.93, 1.91, 13.25], [-8.27, 0.96, 14.91], [-9.93, 1.91, 16.57], [-8.27, 0.96, 19.82], [-9.93, 1.91, 21.47], [-8.27, 0.96, 23.13], [-9.93, 1.92, 26.39], [-8.28, 0.96, 28.05], [-9.93, 1.92, 29.69], [-9.93, 3.82, 6.66], [-11.58, 4.78, 8.32], [-9.93, 3.82, 9.97], [-11.58, 4.78, 13.25], [-9.93, 3.82, 14.91], [-11.58, 4.78, 16.57], [-9.93, 3.82, 19.82], [-11.58, 4.78, 21.47], [-9.93, 3.82, 23.13], [-11.58, 4.78, 26.39], [-9.93, 3.83, 28.04], [-11.59, 4.77, 29.69], [-4.96, 0.96, 6.66], [-6.62, 1.91, 8.32], [-4.96, 0.95, 9.97], [-6.62, 1.91, 13.25], [-4.96, 0.96, 14.91], [-6.62, 1.91, 16.57], [-4.96, 0.96, 19.82], [-6.62, 1.91, 21.47], [-4.96, 0.96, 23.13], [-6.62, 1.92, 26.4], [-4.96, 0.96, 28.05], [-6.62, 1.93, 29.68], [-6.62, 3.82, 6.66], [-8.27, 4.78, 8.32], [-6.62, 3.82, 9.97], [-8.27, 4.78, 13.25], [-6.62, 3.82, 14.91], [-8.27, 4.78, 16.57], [-6.62, 3.82, 19.82], [-8.27, 4.78, 21.47], [-6.62, 3.82, 23.13], [-8.27, 4.79, 26.39], [-6.62, 3.84, 28.05], [-8.28, 4.79, 29.71], [-1.65, 0.96, 6.66], [-3.31, 1.91, 8.32], [-1.65, 0.95, 9.97], [-3.31, 1.91, 13.25], [-1.66, 0.96, 14.91], [-3.31, 1.91, 16.57], [-1.66, 0.96, 19.82], [-3.31, 1.91, 21.47], [-1.66, 0.96, 23.13], [-3.31, 1.92, 26.39], [-1.65, 0.96, 28.05], [-3.31, 1.93, 29.69], [-3.31, 3.82, 6.66], [-4.96, 4.78, 8.32], [-3.31, 3.82, 9.97], [-4.96, 4.78, 13.25], [-3.31, 3.82, 14.91], [-4.96, 4.78, 16.57], [-3.31, 3.82, 19.82], [-4.96, 4.78, 21.47], [-3.31, 3.82, 23.13], [-4.97, 4.79, 26.39], [-3.31, 3.83, 28.04], [-4.96, 4.79, 29.71], [-11.58, 0.96, 6.66], [-13.24, 1.91, 8.32], [-11.58, 0.95, 9.97], [0.0, 1.91, 13.25], [-11.58, 0.96, 14.91], [0.0, 1.91, 16.57], [-11.58, 0.96, 19.82], [0.0, 1.91, 21.47], [-11.58, 0.96, 23.13], [-13.24, 1.91, 26.39], [-11.59, 0.96, 28.05], [-13.24, 1.92, 29.7], [-13.24, 3.82, 6.66], [-1.65, 4.78, 8.32], [-13.24, 3.82, 9.97], [-1.66, 4.78, 13.25], [0.0, 3.82, 14.91], [-1.66, 4.78, 16.57], [0.0, 3.82, 19.82], [-1.66, 4.78, 21.47], [0.0, 3.82, 23.13], [-1.66, 4.78, 26.39], [-13.24, 3.82, 28.03], [-1.65, 4.77, 29.69], [-4.46, 3.65, 43.74], [-2.25, 4.68, 43.09], [-4.46, 2.4, 41.48], [-2.25, 0.84, 41.45], [-2.24, 5.11, 39.35], [-4.45, 3.82, 39.29], [-2.24, 0.95, 37.33], [-4.44, 2.24, 37.26], [-2.24, 5.28, 35.14], [-4.46, 3.71, 35.17], [-4.48, 1.9, 33.45], [-6.66, 0.78, 32.89], [-8.87, 3.65, 43.74], [-6.66, 4.68, 43.09], [-8.87, 2.4, 41.48], [-6.66, 0.84, 41.45], [-6.66, 5.11, 39.35], [-8.86, 3.82, 39.29], [-6.66, 0.96, 37.34], [-8.87, 2.25, 37.26], [-6.66, 5.29, 35.15], [-8.87, 3.71, 35.16], [-8.84, 1.9, 33.44], [-11.05, 0.82, 32.91], [-0.04, 3.65, 43.74], [-11.08, 4.68, 43.09], [-0.04, 2.4, 41.48], [-11.07, 0.84, 41.45], [-11.07, 5.11, 39.35], [-0.04, 3.82, 39.29], [-11.08, 0.95, 37.33], [-0.04, 2.27, 37.24], [-11.08, 5.28, 35.14], [-0.04, 3.68, 35.11], [-0.05, 1.87, 33.36], [-2.28, 0.81, 32.9]], "relaxed_positions_A": [[-8.27, 0.96, 6.66], [-9.93, 1.91, 8.32], [-8.27, 0.95, 9.97], [-9.93, 1.91, 13.25], [-8.27, 0.96, 14.91], [-9.93, 1.91, 16.57], [-8.27, 0.96, 19.82], [-9.93, 1.91, 21.47], [-8.27, 0.96, 23.13], [-9.93, 1.92, 26.37], [-8.28, 0.96, 28.03], [-9.93, 1.93, 29.68], [-9.93, 3.82, 6.66], [-11.58, 4.78, 8.32], [-9.93, 3.82, 9.97], [-11.58, 4.78, 13.25], [-9.93, 3.82, 14.91], [-11.58, 4.78, 16.57], [-9.93, 3.82, 19.82], [-11.58, 4.78, 21.47], [-9.93, 3.82, 23.13], [-11.58, 4.79, 26.37], [-9.93, 3.83, 28.02], [-11.59, 4.77, 29.68], [-4.96, 0.96, 6.66], [-6.62, 1.91, 8.32], [-4.96, 0.95, 9.97], [-6.62, 1.91, 13.25], [-4.96, 0.96, 14.91], [-6.62, 1.91, 16.57], [-4.96, 0.96, 19.82], [-6.62, 1.91, 21.47], [-4.96, 0.96, 23.13], [-6.62, 1.92, 26.38], [-4.96, 0.96, 28.03], [-6.62, 1.94, 29.67], [-6.62, 3.82, 6.66], [-8.27, 4.78, 8.32], [-6.62, 3.82, 9.97], [-8.27, 4.78, 13.25], [-6.62, 3.82, 14.91], [-8.27, 4.78, 16.57], [-6.62, 3.82, 19.82], [-8.27, 4.78, 21.47], [-6.62, 3.82, 23.13], [-8.28, 4.79, 26.37], [-6.62, 3.84, 28.02], [-8.28, 4.79, 29.69], [-1.65, 0.96, 6.66], [-3.31, 1.91, 8.32], [-1.65, 0.95, 9.97], [-3.31, 1.91, 13.25], [-1.66, 0.96, 14.91], [-3.31, 1.91, 16.57], [-1.66, 0.96, 19.82], [-3.31, 1.91, 21.47], [-1.66, 0.96, 23.13], [-3.31, 1.92, 26.37], [-1.65, 0.96, 28.04], [-3.31, 1.93, 29.68], [-3.31, 3.82, 6.66], [-4.96, 4.78, 8.32], [-3.31, 3.82, 9.97], [-4.96, 4.78, 13.25], [-3.31, 3.82, 14.91], [-4.96, 4.78, 16.57], [-3.31, 3.82, 19.82], [-4.96, 4.78, 21.47], [-3.31, 3.82, 23.13], [-4.96, 4.79, 26.37], [-3.31, 3.84, 28.02], [-4.96, 4.79, 29.69], [-11.58, 0.96, 6.66], [-13.24, 1.91, 8.32], [-11.58, 0.95, 9.97], [0.0, 1.91, 13.25], [-11.58, 0.96, 14.91], [0.0, 1.91, 16.57], [-11.58, 0.96, 19.82], [0.0, 1.91, 21.47], [-11.58, 0.96, 23.13], [-13.24, 1.91, 26.37], [-11.59, 0.96, 28.04], [-13.24, 1.92, 29.69], [-13.24, 3.82, 6.66], [-1.65, 4.78, 8.32], [-13.24, 3.82, 9.97], [-1.66, 4.78, 13.25], [0.0, 3.82, 14.91], [-1.66, 4.78, 16.57], [0.0, 3.82, 19.82], [-1.66, 4.78, 21.47], [0.0, 3.82, 23.13], [-1.65, 4.79, 26.37], [-13.24, 3.82, 28.02], [-1.65, 4.77, 29.68], [-4.46, 3.65, 43.72], [-2.25, 4.69, 43.08], [-4.46, 2.41, 41.47], [-2.25, 0.84, 41.43], [-2.24, 5.12, 39.34], [-4.45, 3.83, 39.27], [-2.24, 0.97, 37.34], [-4.45, 2.25, 37.27], [-2.24, 5.27, 35.15], [-4.46, 3.69, 35.17], [-4.48, 1.88, 33.46], [-6.66, 0.78, 32.89], [-8.87, 3.65, 43.72], [-6.66, 4.69, 43.08], [-8.87, 2.41, 41.47], [-6.66, 0.84, 41.43], [-6.66, 5.12, 39.34], [-8.86, 3.83, 39.27], [-6.66, 0.98, 37.35], [-8.87, 2.25, 37.26], [-6.66, 5.28, 35.16], [-8.86, 3.69, 35.16], [-8.85, 1.88, 33.46], [-11.05, 0.82, 32.92], [-0.05, 3.65, 43.72], [-11.08, 4.69, 43.08], [-0.04, 2.41, 41.47], [-11.08, 0.84, 41.43], [-11.07, 5.12, 39.34], [-0.04, 3.83, 39.27], [-11.08, 0.97, 37.34], [-0.04, 2.26, 37.25], [-11.08, 5.27, 35.15], [-0.04, 3.68, 35.13], [-0.04, 1.87, 33.4], [-2.27, 0.81, 32.92]], "largest_force_eV_per_A": 0.025}, "run_times": ["structure search with the learned potential PET-MAD and D3 (132 atoms): 155 s on 16 vCPUs (AMD EPYC).", "r²SCAN+rVV10 potentials and edges of a bulk crystal in our DFT code (6 atoms): 5 s on 16 vCPUs (AMD EPYC).", "HSE06 band edges of a bulk crystal in our DFT code (6 atoms): 9 s on 16 vCPUs (AMD EPYC).", "r²SCAN+rVV10 relaxation of a slab in our DFT code, 3 runs (36 to 132 atoms): 35 to 291 s each on 16 vCPUs (AMD EPYC).", "r²SCAN+rVV10 single point of a slab in our DFT code (132 atoms): 444 s on 60 vCPUs (AMD EPYC).", "r²SCAN+rVV10 single point of a slab in our DFT code, 2 runs (36 to 96 atoms): 37 to 205 s each on 16 vCPUs (AMD EPYC, Intel Xeon)."]}